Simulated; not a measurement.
{"series": "Core-level shifts of the host's atoms around a guest on a site of Zr next to Hf on a site of Zr in monoclinic ZrO₂", "what_changes": "the guest and the charge, and with them at times the shape or the kind of site", "about": "These values are gathered from the members' own records, and the series may have further members that aren't given here. A pair of members is compared in the methods that have both. The methods disagree on it if two put it in opposite orders, each by more than any stated margin, and it's otherwise too close to tell if one is within that margin. Signs are counted likewise. A percentage is null where the mean size is within the margin. Agreement between methods doesn't show that they're right.", "quantities": [{"quantity": "the O 1s shift of any O that is bonded to H, or else of the defect's own O, or else of the one whose bonds it changes most, or if our count of bonds finds none, of the one within 5.5 Å that has the largest initial-state shift, against its own site in the perfect crystal (or, if it's on none, the mean of the sites), in eV", "methods_and_checks": ["Each is a ΔSCF shift in VASP, with a whole core hole, on r²SCAN's structure in a cell of 144 sites, and is positive for a higher binding energy. A small v is a vacancy. This method missed its lab check: r²SCAN's shifts of hosts' atoms were a mean 56% off those measured for the same bonds at surfaces, at interfaces and in films, mostly too large at charged defects and too small at neutral ones, and its shifts of guests were 89% off. That of Si–H in silicon had the wrong sign, and no metal's line was checked."], "members": [{"member": "Al_Zr–Hf_Zr(-1)", "note": "The O is on or near a site of its own, 1.9 Å from the nearest part of the defect, and has 1 Al at 1.86 Å, 1 Zr at 2.03 Å and 1 Hf at 2.14 Å.", "r²SCAN": -0.22, "HSE06": -0.25, "PBEsol": -0.21}, {"member": "Ca_Zr–Hf_Zr(-2)", "note": "The O is on or near a site of its own, 2.1 Å from the nearest part of the defect, and has 2 Zr at 2.11 to 2.19 Å, 1 Hf at 2.14 Å and 1 Ca at 2.29 Å.", "r²SCAN": -0.62, "HSE06": -0.66, "PBEsol": -0.6}, {"member": "Ga_Zr–Hf_Zr(-1)", "note": "The O is on or near a site of its own, 2.0 Å from the nearest part of the defect, and has 1 Zr at 2.02 Å, 1 Hf at 2.04 Å and 1 Ga at 2.05 Å.", "r²SCAN": -0.32, "HSE06": -0.36, "PBEsol": -0.31}, {"member": "Ge_Zr–Hf_Zr(-2)", "note": "The O is on or near a site of its own, 2.0 Å from the nearest part of the defect, and has 1 Ge at 2.03 Å, 1 Zr at 2.05 Å and 1 Hf at 2.07 Å.", "r²SCAN": -0.36, "HSE06": -0.42, "PBEsol": -0.36}, {"member": "Ge_Zr–Hf_Zr(0)", "note": "The O is on or near a site of its own, 1.9 Å from the nearest part of the defect, and has 1 Ge at 1.86 Å, 1 Zr at 2.08 Å and 1 Hf at 2.17 Å. Another O's initial-state shift in r²SCAN is the other way, -0.65 eV against this one's +0.23.", "r²SCAN": 0.31, "HSE06": 0.31, "PBEsol": 0.3}, {"member": "Hf_Zr–Hf_Zr(0)", "note": "The O is on or near a site of its own, 2.1 Å from the nearest part of the defect, and has 2 Hf at 2.14 to 2.25 Å and 2 Zr at 2.17 to 2.28 Å.", "r²SCAN": 0.04, "HSE06": 0.02, "PBEsol": 0.03}], "agreement": {"margin": 0.1, "all methods": {"on_each_member's_sign": {"agree": 5, "disagree": 0, "too_close_to_tell": 1}, "on_each_pair's_order": {"agree": 13, "disagree": 0, "too_close_to_tell": 2}}, "HSE06 against r²SCAN": {"on_each_member's_sign": {"agree": 5, "disagree": 0, "too_close_to_tell": 1}, "on_each_pair's_order": {"agree": 13, "disagree": 0, "too_close_to_tell": 2}, "mean_difference": -0.0317, "mean_absolute_difference_as_percent_of_the_mean_size": 10.2, "mean_absolute_difference_in_changes_between_members_as_percent_of_their_mean_size": 6.2}, "PBEsol against r²SCAN": {"on_each_member's_sign": {"agree": 5, "disagree": 0, "too_close_to_tell": 1}, "on_each_pair's_order": {"agree": 13, "disagree": 0, "too_close_to_tell": 2}, "mean_difference": 0.00333, "mean_absolute_difference_as_percent_of_the_mean_size": 3.2, "mean_absolute_difference_in_changes_between_members_as_percent_of_their_mean_size": 3.7}}}]}